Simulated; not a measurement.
{"property": "how strain changes a point defect's energies", "host": "wurtzite GaN", "formula": "GaN", "defect": "Mg on a site of Ga paired with a vacancy of N", "symbol": "Mg_Ga–v_N", "method": "Plane-wave PAW DFT, in a supercell of 156 sites with one k-point away from Γ, Gaussian smearing of 0.01 eV and no symmetry, at 0 K and without vibrations, dispersion or spin–orbit coupling. Each charge starts from its own lowest site, structure and spin, which a search of many sites, rebonded shapes and random moves had found in r²SCAN and HSE06, without strain and with an older build. HSE06 relaxed the atoms to 0.005 eV/Å without strain, and to 0.01 at each strain of the series. DD-r²SCAN and r²SCAN each moved the atoms again, without strain. Each method has its own lattice and elastic constants, and its cutoff's middle is 510 eV in HSE06, 570 eV in DD-r²SCAN and 570 eV in r²SCAN. DD-r²SCAN is a dielectric-dependent global hybrid on r²SCAN, whose 18.4% of exact exchange is the inverse of r²SCAN's optical permittivity. G₀W₀ gives only the slope of the host's gap, on r²SCAN's orbitals and lattice and among 6×6×2 k-points, and warned that its gap or screening isn't converged. Each relaxed cell was searched for lower electronic states. A strained one starts from the unstrained structure and magnetic order, so another form may come lower under strain. Dipoles come from the stress less the perfect supercell's, averaged over the defect's own symmetry. Charged formation energies have Kumagai and Oba's correction, with r²SCAN's static permittivity and its slope in the strain. Their dipoles take the band edge's own slope, in place of the program's estimated offset.", "known_error": "Against measurements, and as a share of their mean size, HSE06 missed the volumes of 12 dopants in Si, Ge, GaAs and diamond by 20% on average, the pressure shifts of 16 levels in Si, Ge, GaAs and InP by 19%, and the traceless dipoles of 6 defects in Si and diamond by 26%, with every clear sign right. Most of those levels' shifts are largely the band's own. No other host was checked, and so no oxide or nitride.", "definitions": "Strain and stress are positive in tension. The conventional cell's a lies along x and its b in the plane of x and y, and tensors are listed as xx, yy, zz, yz, xz and xy. The elastic dipole is minus the formation energy's slope in the strain, with the atoms' chemical potentials fixed. The relaxation volume is that energy's slope in the pressure, where 1 Å³ is 6.24 meV/GPa. It's the crystal's change of volume at a fixed number of sites. An atom's listed neighbours are only its nearest, and may leave out bonds that are over about a tenth longer. So these volumes and the series leave out the new site that a vacancy's atom may take elsewhere, which its formation volume and enthalpy would include. A charged defect's values depend on where its electrons go, and have the Fermi level tied to the valence band's top unless they name the conduction band. Where a strain splits either edge, dipoles and slopes take its mean, while the series takes the highest valence state and the lowest conduction one. Under biaxial strain the crystal is a film on the named plane with a free face, and under uniaxial stress a bar along the named direction with free sides, both by linear elasticity. Slopes are for the printed orientation under each equivalent plane or direction. The series takes at each sign the one that lowers the energy most, as if the defect could turn. Each charge is oriented and turned by itself, so the difference of two charges' printed slopes needn't be a level's. The values hold only for the printed form and its copies under the host's symmetry. Any form on an unlike site or along an unlike bond (basal instead of along c, or the reverse) wasn't strained, though it can lie close in energy and have slopes of the other sign.", "notes": [], "host_crystal": {"space_group": "P6_3mc", "a_b_c_Å": {"HSE06": [3.185, 3.185, 5.178], "DD-r²SCAN": [3.171, 3.171, 5.157], "r²SCAN": [3.184, 3.184, 5.184]}, "volume_per_atom_Å3": {"HSE06": 11.37, "DD-r²SCAN": 11.23, "r²SCAN": 11.38}, "bulk_modulus_GPa": {"HSE06": 199, "DD-r²SCAN": 209, "r²SCAN": 196}, "elastic_constants_in_HSE06_GPa": {"C11": 368, "C12": 134, "C13": 96, "C33": 402, "C44": 101, "C66": 117}, "band_gap_eV": {"HSE06": 3.22, "DD-r²SCAN": 3.81, "r²SCAN": 2.37}, "gap_under_pressure_meV_per_GPa": {"HSE06": 38.6, "DD-r²SCAN": 37.6, "r²SCAN": 35.7, "G₀W₀": 46.2}, "dipole_to_add_per_unit_charge_for_the_conduction_band_in_HSE06_eV": [5.9, 5.9, 11.2, 0.0, 0.0, 0.0]}, "states": [{"charge": 2, "net_spin_μB": 0, "structure_in_HSE06": {"point_group_within_0.1_Å": "m", "in_words": "One Mg has 3 N at 1.96 to 1.98 Å, and lies 0.30 Å from a site of Ga, which in the perfect crystal has 4 neighbours at a mean 1.95 Å. A site of N, which in the perfect crystal has 4 neighbours at a mean 1.95 Å, is empty, with 1 Mg at 2.25 Å and 3 Ga at 2.37 to 2.46 Å from its middle. The host's other largest moves are Ga by 0.51 Å, Ga by 0.43 Å and Ga by 0.43 Å.", "nearest_atoms_Å": ["Mg -0.92 0.53 0.36", "N -0.65 2.33 -0.40", "N -2.34 -0.59 -0.40", "N -0.66 0.38 2.31", "Ga 2.86 0.59 0.42", "Ga 0.91 -2.77 0.42", "Ga 0.91 -0.53 -2.82"]}, "Bader_charges_and_volumes_in_HSE06": "Mg +1.66 e and 6.5 Å³; the perfect host's Ga +1.69 e and 9.1 Å³; the perfect host's N -1.69 e and 13.7 Å³", "elastic_dipole_eV": {"HSE06": [17.0, 18.2, 10.4, -0.5, 0.9, 1.0], "DD-r²SCAN": [17.6, 18.7, 10.5, -0.5, 0.9, 1.0], "r²SCAN": [17.0, 18.1, 10.2, -0.5, 0.9, 1.0]}, "relaxation_volume_Å3": {"HSE06": 12.2, "DD-r²SCAN": 11.9, "r²SCAN": 12.3}, "relaxation_volume_with_the_Fermi_level_at_the_conduction_band_Å3": {"HSE06": 24.6, "DD-r²SCAN": 24.0, "r²SCAN": 23.8}, "slopes_of_the_formation_energy": {"meV_per_%_of_biaxial_strain": {"(0 0 1)": {"HSE06": -302, "DD-r²SCAN": -311, "r²SCAN": -303}}, "meV_per_%_of_strain_under_uniaxial_stress": {"[1 0 0], [0 1 0]": {"HSE06": -95, "DD-r²SCAN": -97, "r²SCAN": -95}, "[1 1 0]": {"HSE06": -118, "DD-r²SCAN": -120, "r²SCAN": -117}}}}, {"charge": 0, "net_spin_μB": 0, "structure_in_HSE06": {"point_group_within_0.1_Å": "3m", "in_words": "One Mg has 3 N at 2.00 Å, and lies on a site of Ga, which in the perfect crystal has 4 neighbours at a mean 1.95 Å. A site of N, which in the perfect crystal has 4 neighbours at a mean 1.95 Å, is empty, with 3 Ga at 1.92 to 1.93 Å and 1 Mg at 2.05 Å from its middle.", "nearest_atoms_Å": ["Mg 0.00 0.00 -1.02", "Ga 1.57 -0.91 1.67", "Ga 0.00 1.81 1.68", "Ga -1.57 -0.91 1.67", "N 1.67 -0.96 -1.57", "N 0.00 1.92 -1.57", "N -1.67 -0.96 -1.57"]}, "Bader_charges_and_volumes_in_HSE06": "Mg +1.66 e and 5.7 Å³", "elastic_dipole_eV": {"HSE06": [0.6, 0.6, 0.9, 0.0, 0.0, 0.0], "DD-r²SCAN": [0.5, 0.5, 1.0, 0.0, 0.0, 0.0], "r²SCAN": [0.3, 0.3, 0.6, 0.0, 0.0, 0.0]}, "relaxation_volume_Å3": {"HSE06": 0.6, "DD-r²SCAN": 0.5, "r²SCAN": 0.3}, "slopes_of_the_formation_energy": {"meV_per_%_of_biaxial_strain": {"(0 0 1)": {"HSE06": -7, "DD-r²SCAN": -5, "r²SCAN": -4}}, "meV_per_%_of_strain_under_uniaxial_stress": {"[1 0 0], [1 1 0], [0 1 0]": {"HSE06": -2, "DD-r²SCAN": -2, "r²SCAN": -1}}}}], "levels": [{"transition": "(+2/0)", "notes": ["These charges' lowest forms are different centres, on unlike sites, along unlike axes or with their parts exchanged. So this level and its shifts hold only if the defect can move from one to the other."], "above_the_valence_band_eV": {"HSE06": 0.81, "DD-r²SCAN": 0.95, "r²SCAN": 0.23}, "growth_of_its_distance_from_the_valence_band_meV_per_GPa": {"HSE06": -36, "DD-r²SCAN": -36, "r²SCAN": -37}, "growth_of_its_distance_from_the_conduction_band_meV_per_GPa": {"HSE06": 75, "DD-r²SCAN": 73, "r²SCAN": 73}}], "agreement_of_the_methods": "Each of the defect's volumes and slopes has 3 methods. Of the 7 that aren't close to zero, they agree on every sign, and their range is a median 3% of the largest size. They agree on the order of the charges' volumes.", "series_in_HSE06": {"hydrostatic_pressure": {"volume_change_%": [-1.5, 0.0, 1.5], "pressure_GPa": [3.09, 0.0, -2.88], "band_gap_eV": [3.341, 3.225, 3.11], "charge_+2": {"change_in_formation_energy_meV": [223, 0, -228], "the_same_at_the_conduction_band_meV": [455, 0, -458], "mean_distance_from_Mg_to_its_3_nearest_N_Å": [1.959, 1.968, 1.977], "mean_distance_from_an_empty_site_of_N_to_its_neighbours_Å": [2.337, 2.365, 2.391]}, "charge_0": {"change_in_formation_energy_meV": [4, 0, -17], "mean_distance_from_Mg_to_its_3_nearest_N_Å": [1.991, 2.001, 2.011], "mean_distance_from_an_empty_site_of_N_to_its_neighbours_Å": [1.933, 1.957, 1.982]}, "(+2/0)_between_different_centres_above_the_valence_band_eV": [0.696, 0.806, 0.911]}, "biaxial_strain_on_(0 0 1)": {"strain_%": [-2.0, -1.0, 0.0, 1.0, 2.0], "stress_GPa": [-9.77, -4.71, 0.0, 4.37, 8.4], "volume_change_per_unit_strain": 1.52, "band_gap_eV": [3.321, 3.282, 3.225, 3.094, 2.944], "rise_of_the_valence_top_beyond_its_mean_slope_meV": [15, 4, 0, 62, 137], "charge_+2": {"change_in_formation_energy_meV": [565, 293, 0, -192, -385], "the_same_at_the_conduction_band_meV": [757, 407, 0, -454, -947], "mean_distance_from_Mg_to_its_3_nearest_N_Å": [1.95, 1.959, 1.968, 1.977, 1.987], "mean_distance_from_an_empty_site_of_N_to_its_neighbours_Å": [2.305, 2.336, 2.365, 2.393, 2.422]}, "charge_0": {"change_in_formation_energy_meV": [-55, -10, 0, -23, -78], "mean_distance_from_Mg_to_its_3_nearest_N_Å": [1.971, 1.985, 2.001, 2.018, 2.035], "mean_distance_from_an_empty_site_of_N_to_its_neighbours_Å": [1.907, 1.931, 1.957, 1.983, 2.01]}, "(+2/0)_between_different_centres_above_the_valence_band_eV": [0.496, 0.655, 0.806, 0.89, 0.959]}, "uniaxial_stress_along_[1 0 0]_unless_another_is_named": {"strain_%": [-1.0, 0.0, 1.0], "stress_GPa": [-3.15, 0.0, 3.02], "volume_change_per_unit_strain": 0.52, "band_gap_eV": [3.206, 3.225, 3.166], "rise_of_the_valence_top_beyond_its_mean_slope_meV": [39, 0, 36], "charge_+2": {"direction": ["[1 0 0]", null, "[1 1 0]"], "change_in_formation_energy_meV": [167, 0, -54], "the_same_at_the_conduction_band_meV": [129, 0, -172], "mean_distance_from_Mg_to_its_3_nearest_N_Å": [1.966, 1.968, 1.973], "mean_distance_from_an_empty_site_of_N_to_its_neighbours_Å": [2.355, 2.365, 2.376]}, "charge_0": {"change_in_formation_energy_meV": [-3, 0, -9], "mean_distance_from_Mg_to_its_3_nearest_N_Å": [1.995, 2.001, 2.006], "mean_distance_from_an_empty_site_of_N_to_its_neighbours_Å": [1.948, 1.957, 1.966]}, "(+2/0)_between_different_centres_above_the_valence_band_eV": [0.721, 0.806, 0.829]}}, "run_times": ["HSE06 relaxation and search for lower states of the perfect supercell, in the DFT code (156 atoms): 30 s on one H200.", "HSE06 relaxation and search for lower states, in the DFT code, 2 runs (155 atoms): 31 to 41 s each on one H100.", "HSE06 relaxations and searches for lower states under strain of the perfect supercell, in the DFT code, 3 runs (156 atoms): 46 to 88 s each on one H200.", "HSE06 relaxations and searches for lower states under strain of the perfect supercell, in the DFT code (156 atoms): 52 s on one H100.", "HSE06 relaxations and searches for lower states under strain, in the DFT code, 2 runs (155 atoms): 192 to 216 s each on one H100.", "DD-r²SCAN relaxation and search for lower states of the perfect supercell, in the DFT code (156 atoms): 40 s on one H200.", "DD-r²SCAN relaxation and search for lower states, in the DFT code, 2 runs (155 atoms): 38 to 39 s each on one H100.", "r²SCAN relaxation and search for lower states of the perfect supercell, in the DFT code (156 atoms): 181 s on 8 vCPUs (AMD EPYC).", "r²SCAN relaxation and search for lower states, in the DFT code, 2 runs (155 atoms): 174 to 203 s each on 8 vCPUs (AMD EPYC, Intel Xeon)."]}